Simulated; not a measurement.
{"property": "wetting of a surface by a metal: the energies of its first pseudomorphic layers", "metal": "Zn", "substrate": "Ag(111)", "series": ["Whole layers on Ag(111), by the metal", "Whole layers of Zn, by the substrate"], "slab": "The slab was cut from the bulk crystal, and its lowest 2 atoms are held. Its cell has 8 atoms.", "method": "Plane-wave PAW DFT, with a dipole correction, a 17×17 k-mesh and 0.15 eV of Gaussian smearing, from which the energies are extrapolated to none. r²SCAN+rVV10 (cutoff 450 eV) chose the structures. PBEsol (420 eV), rev-vdW-DF2 (420 eV) and RPBE (420 eV) relaxed those again wherever they give a value, with no wider search. Each of these has its own lattice constant. In the DFT code each final energy had a search for lower electronic states with collinear spins, which doesn't try every magnetic order. There is no spin–orbit, zero-point or thermal term, and no vibrations were calculated. The free atom is in each method's lowest state, which needn't be the real atom's.", "search": "Each layer has one atom in the face's smallest cell. It was relaxed from each deep hollow of the best stack so far. Each method then relaxed the best again from a shifted start with no symmetry, while the other places may be saddles. The buried layer began as the first, with its atom and the substrate's top one swapped. The face's smallest cell allows nothing with a longer period, such as a slightly denser or looser layer, a dislocation, a ripple, or an alloy or antiferromagnetic order within a layer, any of which could lie lower. The clean face is unreconstructed too, which favours wetting where the real one reconstructs.", "definitions": "A layer's energy is the best stack's with it less the best without it, for each atom, over the unstrained bulk metal. If the first is negative, a whole layer is lower than large islands on this bare surface, so the metal wets it in equilibrium. If it's positive, this pseudomorphic layer alone doesn't wet.", "known_errors": "This method missed our own mark against measurements. In r²SCAN+rVV10 the first layer's sign gave the observed growth in 29 of 35 pairs, and wrongly said 'wets' in 1 and 'does not wet' in 5, while guessing that metals alone are wetted gets 29. Most of the latter misses are cobalt's. Real growth needn't be in equilibrium, and no nitride or carbide was among those pairs. On twelve of their own faces, metals' layers, which should be zero, were within 0.04 eV of it (about 1% of their cohesive energies). The smallest cell can hold a layer that isn't stable. Growing a stack layer by layer can miss a lower one. ", "layers'_energies_over_the_bulk_metal_eV": {"layer 1": {"r²SCAN+rVV10": 0.02, "PBEsol": -0.01, "rev-vdW-DF2": -0.04, "RPBE": 0.03}, "layer 2": {"r²SCAN+rVV10": -0.02, "PBEsol": -0.03, "rev-vdW-DF2": -0.02, "RPBE": -0.01}, "layer 3": {"r²SCAN+rVV10": 0.01, "PBEsol": -0.01, "rev-vdW-DF2": -0.01, "RPBE": 0.0}}, "agreement_on_the_sign": {"layer 1": "too close to tell, as a value is within 0.04 eV of zero", "layer 2": "too close to tell, as a value is within 0.04 eV of zero", "layer 3": "too close to tell, as a value is within 0.04 eV of zero"}, "first_layer's_change_of_the_surface_energy_J_per_m2": {"r²SCAN+rVV10": 0.05, "PBEsol": -0.02, "rev-vdW-DF2": -0.08, "RPBE": 0.06}, "first_layer's_binding_against_free_atoms_eV": {"r²SCAN+rVV10": 1.66, "PBEsol": 1.59, "rev-vdW-DF2": 1.14, "RPBE": 0.71}, "first_layer_buried_under_the_substrate's_top_layer_over_lying_on_it_eV": {"r²SCAN+rVV10": -0.04, "PBEsol": -0.08, "rev-vdW-DF2": -0.04, "RPBE": -0.09}, "free_atom's_unpaired_electrons": {"r²SCAN+rVV10": 0.0, "PBEsol": 0.0, "rev-vdW-DF2": 0.0, "RPBE": 0.0}, "bulk_metal_cohesive_energy_eV": {"r²SCAN+rVV10": 1.69, "PBEsol": 1.58, "rev-vdW-DF2": 1.1, "RPBE": 0.74}, "in_r²SCAN+rVV10": {"surface_cell_ang": [[2.883, 0.0], [1.441, 2.497]], "bulk_metal": "hcp, with a = 2.594 Å and c = 4.880 Å", "principal_strains_of_the_layers_percent": {"against its own hcp (0001)": [11.1, 11.1], "against fcc (111) at the same volume per atom": [6.0, 6.0]}, "clean_slab": {"work_function_eV": 4.48}, "with 1 layer": {"neighbours_beneath_from_the_first_layer_up": ["3 Ag at 2.78 Å, and straight above Ag at a depth of 4.59 Å"], "top_layer's_other_places_over_this_one_eV": {"3 Ag at 2.78 Å, and straight above Ag at a depth of 6.95 Å": 0.0}, "bader_charges_from_the_first_layer_up_e": [0.08], "Hirshfeld_moments_from_the_first_layer_up_muB": [0.0], "work_function_eV": 4.57, "atoms_ang": ["Ag 1.441 0.832 2.000", "Ag 2.883 1.664 4.354", "Ag 0.000 0.000 6.705", "Ag 1.441 0.833 9.066", "Ag 2.883 1.665 11.419", "Ag 0.000 0.001 13.784", "Ag 1.441 0.833 16.142", "Ag 2.883 1.666 18.505", "Zn 5.766 3.332 20.736"]}, "with 2 layers": {"neighbours_beneath_from_the_first_layer_up": ["3 Ag at 2.72 Å, and straight above Ag at a depth of 4.51 Å", "3 Zn at 2.68 Å, and straight above Ag at a depth of 4.26 Å"], "top_layer's_other_places_over_this_one_eV": {"3 Zn at 2.69 Å, and straight above Ag at a depth of 9.00 Å": 0.03}, "bader_charges_from_the_first_layer_up_e": [0.11, 0.0], "Hirshfeld_moments_from_the_first_layer_up_muB": [0.0, 0.0], "work_function_eV": 4.57, "atoms_ang": ["Ag 1.441 0.832 2.000", "Ag 2.883 1.664 4.354", "Ag -0.002 -0.002 6.706", "Ag 1.438 0.828 9.061", "Ag 2.879 1.658 11.417", "Ag -0.005 -0.008 13.774", "Ag 1.436 0.822 16.126", "Ag 2.877 1.654 18.480", "Zn 5.760 3.318 20.635", "Zn 7.202 4.150 22.737"]}, "with 3 layers": {"neighbours_beneath_from_the_first_layer_up": ["3 Ag at 2.72 Å, and straight above Ag at a depth of 4.52 Å", "3 Zn at 2.67 Å, and straight above Ag at a depth of 4.23 Å", "3 Zn at 2.70 Å, and straight above Zn at a depth of 4.21 Å"], "top_layer's_other_places_over_this_one_eV": {"3 Zn at 2.71 Å, and straight above Ag at a depth of 11.10 Å": 0.02}, "bader_charges_from_the_first_layer_up_e": [0.12, -0.02, 0.01], "Hirshfeld_moments_from_the_first_layer_up_muB": [0.0, 0.0, 0.0], "work_function_eV": 4.52, "atoms_ang": ["Ag 1.441 0.832 2.000", "Ag 2.883 1.664 4.354", "Ag -0.003 0.000 6.708", "Ag 1.436 0.832 9.062", "Ag 2.875 1.664 11.420", "Ag -0.010 -0.001 13.775", "Ag 1.430 0.830 16.131", "Ag 2.870 1.662 18.494", "Zn 5.753 3.327 20.646", "Zn 7.194 4.160 22.729", "Zn 10.077 5.824 24.859"]}, "with the buried layer": {"top_atoms_ang": ["Ag 0.010 0.006 13.780", "Ag 1.453 0.839 16.143", "Zn 2.894 1.671 18.292", "Ag 4.336 2.504 20.443"]}}, "run_times": ["r²SCAN+rVV10 relaxation of a bulk metal in the DFT code, 2 runs (1 to 2 atoms): 8 to 10 s each on 8 vCPUs (AMD EPYC).", "r²SCAN+rVV10 relaxation of a clean slab (8 atoms): 63 s on 16 vCPUs (AMD EPYC).", "r²SCAN+rVV10 relaxation of whole layers, with the search for lower states, in the DFT code, 8 runs (9 to 11 atoms): 211 to 354 s each on 8 vCPUs (AMD EPYC).", "r²SCAN+rVV10 relaxation of whole layers from a shifted start, with no symmetry, in the DFT code, 4 runs (9 to 11 atoms): 55 to 133 s each on 8 vCPUs (AMD EPYC).", "PBEsol relaxation of a bulk metal in the DFT code, 2 runs (1 to 2 atoms): 8 s each on 8 vCPUs (AMD EPYC).", "PBEsol relaxation of a clean slab (8 atoms): 5 s on 16 vCPUs (AMD EPYC).", "PBEsol relaxation of whole layers, with the search for lower states, in the DFT code, 4 runs (9 to 11 atoms): 108 to 211 s each on 8 vCPUs (AMD EPYC).", "PBEsol relaxation of whole layers from a shifted start, with no symmetry, in the DFT code, 4 runs (9 to 11 atoms): 39 to 86 s each on 8 vCPUs (AMD EPYC, Intel Xeon).", "rev-vdW-DF2 relaxation of a bulk metal in the DFT code, 2 runs (1 to 2 atoms): 6 to 12 s each on 8 vCPUs (AMD EPYC).", "rev-vdW-DF2 relaxation of a clean slab (8 atoms): 5 s on 16 vCPUs (AMD EPYC).", "rev-vdW-DF2 relaxation of whole layers, with the search for lower states, in the DFT code, 4 runs (9 to 11 atoms): 112 to 209 s each on 8 vCPUs (AMD EPYC).", "rev-vdW-DF2 relaxation of whole layers from a shifted start, with no symmetry, in the DFT code, 4 runs (9 to 11 atoms): 48 to 75 s each on 8 vCPUs (AMD EPYC).", "RPBE relaxation of a bulk metal in the DFT code, 2 runs (1 to 2 atoms): 8 s each on 8 vCPUs (AMD EPYC).", "RPBE relaxation of a clean slab (8 atoms): 5 s on 16 vCPUs (AMD EPYC).", "RPBE relaxation of whole layers, with the search for lower states, in the DFT code, 4 runs (9 to 11 atoms): 126 to 195 s each on 8 vCPUs (AMD EPYC).", "RPBE relaxation of whole layers from a shifted start, with no symmetry, in the DFT code, 4 runs (9 to 11 atoms): 36 to 71 s each on 8 vCPUs (AMD EPYC).", "r²SCAN+rVV10 single point of a clean slab, with the search for lower states, in the DFT code (8 atoms): 64 s on 16 vCPUs (AMD EPYC).", "r²SCAN+rVV10 states of a free atom in the DFT code (1 atoms): 23 s on 8 vCPUs (AMD EPYC).", "PBEsol single point of a clean slab, with the search for lower states, in the DFT code (8 atoms): 34 s on 16 vCPUs (AMD EPYC).", "PBEsol states of a free atom in the DFT code (1 atoms): 11 s on 8 vCPUs (AMD EPYC).", "rev-vdW-DF2 single point of a clean slab, with the search for lower states, in the DFT code (8 atoms): 40 s on 16 vCPUs (AMD EPYC).", "rev-vdW-DF2 states of a free atom in the DFT code (1 atoms): 14 s on 8 vCPUs (AMD EPYC).", "RPBE single point of a clean slab, with the search for lower states, in the DFT code (8 atoms): 42 s on 16 vCPUs (AMD EPYC).", "RPBE states of a free atom in the DFT code (1 atoms): 7 s on 8 vCPUs (AMD EPYC)."]}